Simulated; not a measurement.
{"formula": "Sc11Mg13", "space_group": "Cmmm", "property": "Bader charges", "method": {"name": "r²SCAN, with Bader's analysis of the density", "program": "our DFT code", "known_error": "In our tests on over 100 crystals, our DFT code's and VASP's mean charges of an element differed by 0.01 e in the median, and by about 0.3 e at most, in perchlorates, where our DFT code's match a calculation with all the electrons."}, "notes": ["Sites are numbered by element in the order of the structure's list, and are given only where an element's atoms differ by 0.05 e or more.", "A Bader charge is not an oxidation state: in a salt it's usually smaller, and in an alloy it also counts how the atoms share the space.", "Our own script averages the atoms' charges, and gives any maximum of the density on a bond between two like atoms of a non-metal or metalloid to those atoms.", "Electrons between the atoms, as in an electride, count as an atom's unless the density has a maximum there."], "caution": "The crystal's structure or ground state is in some doubt; see the notes after the results.", "structure": {"cell": {"a": 14.452, "b": 21.483, "c": 3.592}, "sites": [["Sc", "2a", 0, 0, 0], ["Sc", "4g", 0.2482, 0, 0], ["Sc", "4i", 0, 0.1659, 0], ["Sc", "4i", 0, 0.3305, 0], ["Sc", "8p", 0.2484, 0.3334, 0], ["Mg", "2b", 0.5, 0, 0], ["Mg", "8q", 0.1223, 0.418, 0.5], ["Mg", "8q", 0.1251, 0.0834, 0.5], ["Mg", "8q", 0.1261, 0.2486, 0.5]], "relaxed_in": "r²SCAN", "starting_structure": "a guess, made by putting other elements into another crystal's structure, and relaxing or resizing it with learned potentials"}, "values": {"mean_charges_e": {"Sc": 0.88, "Mg": -0.75}, "charges_of_unlike_sites_e": {"Mg1": 0.27, "Mg2": -0.83, "Mg3": -0.84, "Mg4": -0.82}, "mean_basin_volumes_Å3": {"Sc": 18.6, "Mg": 27.2}}, "ground_state": {"method": "r²SCAN", "program": "our DFT code", "energy_above_hull_meV_per_atom": 1, "magnetic_order": "ferrimagnetic", "kind_of_order_is_decided_in_this_method": false}, "notes_on_the_results": {"notes": ["The remaining notes are on the crystal's structure and ground state.", "The magnetic order is undecided, since the lowest states are too close to rank with confidence. DFT often gives a metal weak moments that the real one lacks, so this one's may not be real."]}, "run_times": {"this_property": ["Our DFT code, r²SCAN single point with Bader charges (24 atoms, 168 k-points, spin-polarised): 2.9 min on 16 vCPUs (AMD EPYC)."]}}